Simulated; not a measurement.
{"material": "R-3m Pt₃Te₄(0001) on P2₁/c HfO₂(10-1)", "family": "metals on semiconductors and insulators", "design": {"substrate": "HfO2", "film": "Pt3Te4", "fit": 1}, "method": "One abrupt interface between two stoichiometric slabs in vacuum, at 0 K, with the film strained to the substrate. Indices are on the axes of each space group's standard setting. Each crystal was relaxed beforehand in r²SCAN+rVV10 in VASP. The learned potential PET-MAD ranked its faces and endings, and with D3 chose the arrangement, and but for magnetic metals and some other magnets set the film's thinning and inner displacements and each slab's far face, which DFT holds as they are. r²SCAN+rVV10 in our DFT code (PAW, 480 eV, dipole correction) relaxed up to 6 Å on each side of the interface, and the same atoms of each slab alone, for up to three pairs of endings. The values are those of the pair with the highest work of separation less the cost of its two cuts, which is the potential's less what the bare slabs gain in DFT. Band edges are those of the unstrained bulk crystals in HSE06, plus any spin–orbit shift from r²SCAN in VASP, lined up by the atoms' potentials in each slab's middle, and followed to the interface along any field there.", "check_against_measurements": {"summary": "The barriers were compared with published measurements on 249 pairs, whatever face was measured and with a pair's two barriers related by its measured gap, and were 0.45 eV off for electrons and 0.53 for holes (root mean square), with the largest misses on wide gaps. Their differences between two substrates under one metal beat predicting none, though for electrons only narrowly without the gaps of over 5 eV, but those between two metals on one substrate didn't: they were 0.44 eV off against 0.38, though 70% of those measured at 0.2 eV or more had the right sign. The works were compared with those of 62 pairs, mostly from liquid drops on ceramics or glass and then raised by 28% (the median by which the solid metals' calculated surface energies exceed their liquids' measured surface tensions), and were 0.76 J/m² too high on average, most of all on nitrides, SiC and diamond, and their differences were worse than predicting none (1.04 against 0.54 J/m²). The dipole is unchecked. Where two metals' barriers were calculated to differ by 0.65 eV or more, the measured difference was typically a third of that, so a ranking of metals is the calculation's, and may not hold in real contacts. The 25 electron barriers that were calculated at 0.6 eV or less, with 1.5 eV or more for holes, were 0.5 eV too low on average. About a fifth of the library was added after this comparison: most of its magnets, ordered alloys and semimetals, every crystal of over 24 atoms, and those with Pr, Nd or a noble gas. Eleven electron barriers with those metals, seven of them Cr's, were then 0.77 eV off, or 0.43 without Cr on BN, which was 2.2 eV too low. Three more were stopped unfinished.", "properties": {"electron barrier": {"bar": "missed, with an error in a change of substrate of 0.63 eV, against a bar of 0.40 and 1.31 for predicting no change", "least_change_taken_as_resolved": "0.65 eV"}, "hole barrier": {"bar": "missed, with an error in a change of substrate of 0.80 eV, against a bar of 0.40 and 1.71 for predicting no change", "least_change_taken_as_resolved": "0.8 eV"}}, "failed": {"a barrier's change between two metals on one substrate": "an error of 0.44 eV, against a bar of 0.40 and 0.38 for predicting no change", "work of separation": "an error in a change of 1.04 J/m², against a bar of 0.45 and 0.54 for predicting no change"}}, "known_limit": "Against measurements of liquid metals on crystals with a gap, this method's works of separation did worse than predicting no change. They are those of ideal, clean faces, and can be many times the measured ones, above all on diamond, SiC and nitrides.", "warnings": ["Nothing tests how far the two crystals would react in time, or whether this interface could be grown. Other faces, endings or oxygen contents can give very different values."], "caution": "Some of these results are doubtful; see the notes after them.", "substrate": {"formula": "HfO2", "space_group": "P2_1/c", "lattice_lengths_A": [5.093, 5.17, 5.267], "face": "(10-1)", "cells_in_the_ending": 1, "outer_planes_before_relaxing": "O, HfO at 0.7 Å, HfO at 1.1 Å, O₂ at 1.9 Å (the cut goes through a plane of O₂, and leaves it partly filled, with O)", "on_the_relaxed_bare_face": "each element's outermost atom lies at a depth of 0.0 Å for O and 1.0 Å for Hf", "hse06_gap_eV": 5.67, "r2scan_rvv10_gap_without_spin_orbit_coupling_eV": 4.57, "spin_orbit_coupling_included": true, "bare_ionisation_energy_eV": 7.58, "bare_electron_affinity_eV": 1.92}, "film": {"formula": "Pt3Te4", "space_group": "R-3m", "lattice_lengths_A": [3.997, 3.997, 36.232], "face": "(0001)", "cells_in_the_ending": 1, "outer_planes_before_relaxing": "Te, Pt at 1.2 Å, Pt at 2.7 Å", "on_the_relaxed_bare_face": "each element's outermost atom lies at a depth of 0.0 Å for Te and 1.3 Å for Pt", "note": "The lattice lengths are the unstrained crystal's, and the bare levels the strained film's.", "bare_work_function_eV": 4.71}, "fit": "8 cells of Pt₃Te₄(0001) on 3 of HfO₂(10-1), with [10-10] along [101], in 103.9 Å² and 236 atoms; the film is strained by −3.0% and −3.2% in the plane and +4.9% along its normal", "values": {"electron_barrier_eV": 3.2, "hole_barrier_eV": 2.46, "work_of_separation_J_per_m2": 0.51, "shortest_distance_across_A": 2.74, "interface_dipole_eV": -0.41}, "standard_errors": {}, "definitions": {"electron_barrier_eV": "The substrate's conduction edge less the Fermi level.", "hole_barrier_eV": "The Fermi level less the substrate's valence edge.", "work_of_separation_J_per_m2": "The energy to part the interface into two relaxed slabs, with the film still strained.", "shortest_distance_across_A": "The shortest distance between an atom of the substrate and one of the film.", "interface_dipole_eV": "How far joining raises the film's levels against the substrate's, from where a common vacuum level puts them."}, "search": ["the learned potential PET-MAD, with D3's dispersion, relaxed 32 placings of 2 pairs of endings, and has a work of separation of 0.58 J/m² for this one", "HfO₂ ends, before relaxing and in one cell of its face, in O, HfO at 0.7 Å, HfO at 1.1 Å, O₂ at 1.9 Å (the cut goes through a plane of O₂, and leaves it partly filled, with O)", "Pt₃Te₄ ends, before relaxing and in one cell of its face, in Te, Pt at 1.2 Å, Pt at 2.7 Å"], "other_endings": ["in the same DFT with Pt₃Te₄ ending in Te, Pt at 1.4 Å, Te at 2.8 Å, which ranks 0.02 J/m² behind: electron barrier 3.01 eV, hole barrier 2.66 eV, dipole −0.30 eV and work of separation 0.48 J/m², with a bare work function of 4.62 eV for Pt₃Te₄ and Te–O nearest across (its joined cell's furthest atom, of O, moved 0.48 Å)"], "bonding": "shortest distance across 2.74 Å (Te–O, the film's atom first); contacts within 1.17 times their covalent radii and 0.7 Å of both atoms' shortest: Te–Hf 4.8 per nm² at 3.05–3.50 Å", "structure": {"cell_A": [[0.0, 6.701, 0.0], [-15.511, 0.0, 0.0], [0.0, 0.0, 44.8]], "symbols": "O Hf O O Hf O O Hf O O Hf O O Hf O O Hf O O Hf O O Hf O O Hf O O Hf O O Hf O O Hf O O Hf O O Hf O O Hf O O Hf O O Hf O O Hf O O Hf O O Hf O O Hf O O Hf O O Hf O O Hf O O Hf O O Hf O O Hf O O Hf O O Hf O O Hf O O Hf O O Hf O O Hf O O Hf O O Hf O O Hf O O Hf O O Hf O O Hf O O Hf O O Hf O O Hf O O Hf O O Hf O O Hf O O Hf O O Hf O O Hf O O Hf O O Hf O O Hf O O Hf O O Hf O O Hf O O Hf O O Hf O O Hf O O Hf O O Hf O O Hf O Te Pt Te Te Pt Pt Te Te Pt Te Te Pt Pt Te Te Pt Te Te Pt Pt Te Te Pt Te Te Pt Pt Te Te Pt Te Te Pt Pt Te Te Pt Te Te Pt Pt Te Te Pt Te Te Pt Pt Te Te Pt Te Te Pt Pt Te", "substrate_atoms": 180, "positions_from_the_learned_potential_A": [[-5.58, 5.87, 6.51], [-5.34, 0.94, 7.45], [-6.39, 2.89, 7.42], [-9.11, 2.55, 7.64], [-10.25, 4.4, 7.83], [-9.37, 6.37, 8.47], [-6.84, 0.72, 8.68], [-7.6, 2.69, 9.12], [-6.49, 4.68, 9.32], [-9.01, 4.21, 9.66], [-7.96, 6.15, 9.87], [-8.63, 1.39, 10.4], [-6.05, 2.51, 10.6], [-5.39, 4.4, 11.24], [-6.41, 6.39, 11.39], [-9.09, 5.92, 11.66], [-10.13, 1.22, 11.77], [-9.49, 3.14, 12.43], [-6.91, 4.24, 12.59], [-7.54, 6.17, 13.23], [-6.5, 1.45, 13.37], [-9.01, 0.97, 13.63], [-7.97, 2.94, 13.77], [-8.6, 4.88, 14.41], [-6.02, 5.98, 14.57], [-5.38, 1.21, 15.2], [-6.42, 3.19, 15.34], [-9.09, 2.71, 15.6], [-10.13, 4.68, 15.75], [-9.49, 6.62, 16.38], [-6.91, 1.02, 16.54], [-7.54, 2.96, 17.18], [-6.5, 4.93, 17.32], [-9.01, 4.45, 17.58], [-7.97, 6.43, 17.72], [-8.6, 1.66, 18.35], [-6.02, 2.76, 18.52], [-5.38, 4.7, 19.15], [-6.42, 6.67, 19.29], [-9.09, 6.19, 19.55], [-10.13, 1.47, 19.69], [-9.49, 3.4, 20.33], [-6.91, 4.5, 20.49], [-7.55, 6.42, 21.15], [-6.5, 1.71, 21.27], [-9.01, 1.25, 21.55], [-7.98, 3.24, 21.67], [-8.65, 5.12, 22.31], [-6.06, 6.26, 22.54], [-5.36, 1.49, 23.06], [-6.4, 3.43, 23.24], [-9.05, 2.96, 23.6], [-10.17, 4.95, 23.82], [-9.37, 0.2, 24.23], [-6.67, 1.29, 24.56], [-7.61, 3.27, 25.06], [-6.49, 5.1, 25.23], [-8.95, 4.76, 25.5], [-7.88, 6.68, 25.51], [-8.23, 1.85, 26.36], [-0.41, 5.87, 6.51], [-0.17, 0.94, 7.45], [-1.22, 2.89, 7.42], [-3.94, 2.55, 7.64], [-5.08, 4.4, 7.83], [-4.2, 6.37, 8.47], [-1.67, 0.72, 8.68], [-2.43, 2.69, 9.12], [-1.32, 4.68, 9.32], [-3.84, 4.21, 9.66], [-2.79, 6.15, 9.87], [-3.46, 1.39, 10.4], [-0.88, 2.51, 10.6], [-0.22, 4.4, 11.24], [-1.24, 6.39, 11.39], [-3.92, 5.92, 11.66], [-4.96, 1.22, 11.77], [-4.32, 3.14, 12.43], [-1.74, 4.24, 12.59], [-2.37, 6.17, 13.23], [-1.33, 1.45, 13.37], [-3.84, 0.97, 13.63], [-2.8, 2.94, 13.77], [-3.43, 4.88, 14.41], [-0.85, 5.98, 14.57], [-0.21, 1.21, 15.2], [-1.25, 3.19, 15.34], [-3.92, 2.71, 15.6], [-4.96, 4.68, 15.75], [-4.32, 6.62, 16.38], [-1.74, 1.02, 16.54], [-2.37, 2.96, 17.18], [-1.33, 4.93, 17.32], [-3.84, 4.45, 17.58], [-2.8, 6.43, 17.72], [-3.43, 1.66, 18.35], [-0.85, 2.76, 18.52], [-0.21, 4.7, 19.15], [-1.25, 6.67, 19.29], [-3.92, 6.19, 19.55], [-4.96, 1.47, 19.69], [-4.32, 3.4, 20.33], [-1.74, 4.5, 20.49], [-2.38, 6.42, 21.14], [-1.32, 1.71, 21.28], [-3.83, 1.25, 21.52], [-2.8, 3.23, 21.67], [-3.48, 5.12, 22.28], [-0.93, 6.27, 22.59], [-0.21, 1.49, 23.09], [-1.25, 3.43, 23.26], [-3.87, 2.96, 23.57], [-4.97, 4.95, 23.76], [-4.16, 0.21, 24.15], [-1.45, 1.33, 24.68], [-2.46, 3.27, 25.1], [-1.34, 5.14, 25.25], [-3.8, 4.77, 25.46], [-2.76, 0.0, 25.5], [-3.25, 1.85, 26.3], [-10.75, 5.87, 6.51], [-10.51, 0.94, 7.45], [-11.56, 2.89, 7.42], [-14.28, 2.55, 7.64], [-15.42, 4.4, 7.83], [-14.54, 6.37, 8.47], [-12.01, 0.72, 8.68], [-12.77, 2.69, 9.12], [-11.66, 4.68, 9.32], [-14.18, 4.21, 9.66], [-13.13, 6.15, 9.87], [-13.8, 1.39, 10.4], [-11.22, 2.51, 10.6], [-10.56, 4.4, 11.24], [-11.58, 6.39, 11.39], [-14.26, 5.92, 11.66], [-15.3, 1.22, 11.77], [-14.66, 3.14, 12.43], [-12.08, 4.24, 12.59], [-12.71, 6.17, 13.23], [-11.67, 1.45, 13.37], [-14.18, 0.97, 13.63], [-13.14, 2.94, 13.77], [-13.77, 4.88, 14.41], [-11.19, 5.98, 14.57], [-10.56, 1.21, 15.2], [-11.59, 3.19, 15.34], [-14.26, 2.71, 15.6], [-15.3, 4.68, 15.75], [-14.66, 6.62, 16.38], [-12.08, 1.02, 16.54], [-12.71, 2.96, 17.18], [-11.67, 4.93, 17.32], [-14.18, 4.45, 17.58], [-13.14, 6.43, 17.72], [-13.77, 1.66, 18.35], [-11.19, 2.76, 18.52], [-10.56, 4.7, 19.15], [-11.59, 6.67, 19.29], [-14.26, 6.19, 19.55], [-15.3, 1.47, 19.69], [-14.66, 3.4, 20.33], [-12.08, 4.5, 20.49], [-12.72, 6.42, 21.16], [-11.67, 1.7, 21.28], [-14.17, 1.25, 21.53], [-13.14, 3.23, 21.67], [-13.83, 5.11, 22.28], [-11.27, 6.26, 22.6], [-10.55, 1.48, 23.1], [-11.59, 3.41, 23.26], [-14.23, 2.96, 23.57], [-15.34, 4.96, 23.78], [-14.48, 0.19, 24.15], [-11.83, 1.31, 24.68], [-12.84, 3.24, 25.08], [-11.7, 5.06, 25.27], [-14.16, 4.75, 25.48], [-13.12, 6.68, 25.53], [-13.64, 1.79, 26.28], [-11.15, 6.56, 38.29], [-13.09, 5.45, 36.8], [-13.09, 0.98, 35.35], [-11.15, 6.58, 32.58], [-13.14, 5.5, 31.28], [-11.14, 4.4, 29.85], [-11.18, 6.57, 28.44], [-15.03, 6.56, 38.29], [-1.46, 5.45, 36.8], [-1.46, 0.98, 35.35], [-15.1, 6.59, 32.55], [-1.48, 5.45, 31.16], [-15.02, 4.36, 29.7], [-14.95, 6.57, 28.39], [-13.09, 3.21, 38.29], [-15.03, 2.09, 36.8], [-15.03, 4.33, 35.35], [-13.12, 3.24, 32.58], [-15.05, 2.13, 31.22], [-13.08, 1.03, 29.77], [-13.01, 3.28, 28.49], [-3.4, 6.56, 38.29], [-5.34, 5.45, 36.8], [-5.34, 0.98, 35.35], [-3.4, 6.54, 32.53], [-5.32, 5.41, 31.19], [-3.41, 4.27, 29.66], [-3.37, 6.52, 28.45], [-1.46, 3.21, 38.29], [-3.4, 2.09, 36.8], [-3.4, 4.33, 35.35], [-1.5, 3.22, 32.51], [-3.39, 2.05, 31.17], [-1.42, 1.0, 29.66], [-1.41, 3.24, 28.35], [-7.28, 6.56, 38.29], [-9.21, 5.45, 36.8], [-9.22, 0.98, 35.35], [-7.21, 6.54, 32.6], [-9.17, 5.45, 31.32], [-7.28, 4.27, 29.74], [-7.34, 6.51, 28.5], [-5.34, 3.21, 38.29], [-7.28, 2.09, 36.8], [-7.28, 4.33, 35.35], [-5.31, 3.17, 32.52], [-7.26, 2.05, 31.23], [-5.34, 0.97, 29.68], [-5.38, 3.19, 28.34], [-9.22, 3.21, 38.29], [-11.15, 2.09, 36.8], [-11.15, 4.33, 35.35], [-9.17, 3.19, 32.59], [-11.15, 2.13, 31.29], [-9.25, 0.99, 29.79], [-9.29, 3.21, 28.5]], "relaxed_positions_A": [[-5.58, 5.87, 6.51], [-5.34, 0.94, 7.45], [-6.39, 2.89, 7.42], [-9.11, 2.55, 7.64], [-10.25, 4.4, 7.83], [-9.37, 6.37, 8.47], [-6.84, 0.72, 8.68], [-7.6, 2.69, 9.12], [-6.49, 4.68, 9.32], [-9.01, 4.21, 9.66], [-7.96, 6.15, 9.87], [-8.63, 1.39, 10.4], [-6.05, 2.51, 10.6], [-5.39, 4.4, 11.24], [-6.41, 6.39, 11.39], [-9.09, 5.92, 11.66], [-10.13, 1.22, 11.77], [-9.49, 3.14, 12.43], [-6.91, 4.24, 12.59], [-7.54, 6.17, 13.23], [-6.5, 1.45, 13.37], [-9.01, 0.97, 13.63], [-7.97, 2.94, 13.77], [-8.6, 4.88, 14.41], [-6.02, 5.98, 14.57], [-5.38, 1.21, 15.2], [-6.42, 3.19, 15.34], [-9.09, 2.71, 15.6], [-10.13, 4.68, 15.75], [-9.49, 6.62, 16.38], [-6.91, 1.02, 16.54], [-7.54, 2.96, 17.18], [-6.5, 4.93, 17.32], [-9.01, 4.45, 17.58], [-7.97, 6.43, 17.72], [-8.6, 1.66, 18.35], [-6.02, 2.76, 18.52], [-5.38, 4.7, 19.15], [-6.42, 6.67, 19.29], [-9.09, 6.19, 19.55], [-10.13, 1.47, 19.69], [-9.49, 3.4, 20.33], [-6.91, 4.5, 20.49], [-7.55, 6.43, 21.15], [-6.51, 1.72, 21.26], [-9.0, 1.25, 21.54], [-7.98, 3.24, 21.67], [-8.64, 5.13, 22.31], [-6.05, 6.27, 22.52], [-5.37, 1.5, 23.05], [-6.4, 3.44, 23.23], [-9.06, 2.97, 23.58], [-10.17, 4.96, 23.81], [-9.38, 0.22, 24.23], [-6.7, 1.3, 24.53], [-7.62, 3.28, 25.04], [-6.5, 5.13, 25.22], [-8.95, 4.77, 25.5], [-7.89, 6.7, 25.51], [-8.22, 1.88, 26.36], [-0.41, 5.87, 6.51], [-0.17, 0.94, 7.45], [-1.22, 2.89, 7.42], [-3.94, 2.55, 7.64], [-5.08, 4.4, 7.83], [-4.2, 6.37, 8.47], [-1.67, 0.72, 8.68], [-2.43, 2.69, 9.12], [-1.32, 4.68, 9.32], [-3.84, 4.21, 9.66], [-2.79, 6.15, 9.87], [-3.46, 1.39, 10.4], [-0.88, 2.51, 10.6], [-0.22, 4.4, 11.24], [-1.24, 6.39, 11.39], [-3.92, 5.92, 11.66], [-4.96, 1.22, 11.77], [-4.32, 3.14, 12.43], [-1.74, 4.24, 12.59], [-2.37, 6.17, 13.23], [-1.33, 1.45, 13.37], [-3.84, 0.97, 13.63], [-2.8, 2.94, 13.77], [-3.43, 4.88, 14.41], [-0.85, 5.98, 14.57], [-0.21, 1.21, 15.2], [-1.25, 3.19, 15.34], [-3.92, 2.71, 15.6], [-4.96, 4.68, 15.75], [-4.32, 6.62, 16.38], [-1.74, 1.02, 16.54], [-2.37, 2.96, 17.18], [-1.33, 4.93, 17.32], [-3.84, 4.45, 17.58], [-2.8, 6.43, 17.72], [-3.43, 1.66, 18.35], [-0.85, 2.76, 18.52], [-0.21, 4.7, 19.15], [-1.25, 6.67, 19.29], [-3.92, 6.19, 19.55], [-4.96, 1.47, 19.69], [-4.32, 3.4, 20.33], [-1.74, 4.5, 20.49], [-2.38, 6.43, 21.15], [-1.33, 1.71, 21.27], [-3.82, 1.25, 21.52], [-2.8, 3.23, 21.66], [-3.47, 5.13, 22.29], [-0.92, 6.27, 22.56], [-0.21, 1.49, 23.08], [-1.25, 3.43, 23.25], [-3.88, 2.97, 23.56], [-4.98, 4.97, 23.75], [-4.18, 0.23, 24.16], [-1.49, 1.33, 24.63], [-2.47, 3.27, 25.08], [-1.35, 5.14, 25.25], [-3.8, 4.78, 25.46], [-2.77, 0.01, 25.5], [-3.23, 1.87, 26.3], [-10.75, 5.87, 6.51], [-10.51, 0.94, 7.45], [-11.56, 2.89, 7.42], [-14.28, 2.55, 7.64], [-15.42, 4.4, 7.83], [-14.54, 6.37, 8.47], [-12.01, 0.72, 8.68], [-12.77, 2.69, 9.12], [-11.66, 4.68, 9.32], [-14.18, 4.21, 9.66], [-13.13, 6.15, 9.87], [-13.8, 1.39, 10.4], [-11.22, 2.51, 10.6], [-10.56, 4.4, 11.24], [-11.58, 6.39, 11.39], [-14.26, 5.92, 11.66], [-15.3, 1.22, 11.77], [-14.66, 3.14, 12.43], [-12.08, 4.24, 12.59], [-12.71, 6.17, 13.23], [-11.67, 1.45, 13.37], [-14.18, 0.97, 13.63], [-13.14, 2.94, 13.77], [-13.77, 4.88, 14.41], [-11.19, 5.98, 14.57], [-10.56, 1.21, 15.2], [-11.59, 3.19, 15.34], [-14.26, 2.71, 15.6], [-15.3, 4.68, 15.75], [-14.66, 6.62, 16.38], [-12.08, 1.02, 16.54], [-12.71, 2.96, 17.18], [-11.67, 4.93, 17.32], [-14.18, 4.45, 17.58], [-13.14, 6.43, 17.72], [-13.77, 1.66, 18.35], [-11.19, 2.76, 18.52], [-10.56, 4.7, 19.15], [-11.59, 6.67, 19.29], [-14.26, 6.19, 19.55], [-15.3, 1.47, 19.69], [-14.66, 3.4, 20.33], [-12.08, 4.5, 20.49], [-12.72, 6.42, 21.16], [-11.67, 1.7, 21.27], [-14.17, 1.24, 21.53], [-13.14, 3.23, 21.66], [-13.82, 5.12, 22.29], [-11.25, 6.26, 22.57], [-10.55, 1.49, 23.09], [-11.59, 3.42, 23.25], [-14.24, 2.97, 23.56], [-15.34, 4.96, 23.78], [-14.51, 0.21, 24.17], [-11.86, 1.29, 24.61], [-12.83, 3.24, 25.05], [-11.69, 5.07, 25.26], [-14.15, 4.76, 25.47], [-13.11, 6.68, 25.52], [-13.57, 1.81, 26.29], [-11.15, 6.58, 38.26], [-13.08, 5.46, 36.78], [-13.08, 1.0, 35.33], [-11.13, 6.57, 32.59], [-13.11, 5.45, 31.34], [-11.13, 4.38, 29.85], [-11.19, 6.56, 28.45], [-15.02, 6.58, 38.26], [-1.45, 5.46, 36.78], [-1.45, 1.0, 35.33], [-15.07, 6.56, 32.57], [-1.48, 5.45, 31.25], [-15.03, 4.35, 29.77], [-14.95, 6.55, 28.44], [-13.08, 3.23, 38.26], [-15.02, 2.11, 36.78], [-15.02, 4.35, 35.33], [-13.1, 3.21, 32.63], [-15.03, 2.1, 31.3], [-13.08, 1.0, 29.83], [-13.04, 3.25, 28.57], [-3.39, 6.58, 38.26], [-5.33, 5.46, 36.78], [-5.33, 1.0, 35.33], [-3.41, 6.53, 32.56], [-5.32, 5.41, 31.24], [-3.4, 4.28, 29.71], [-3.36, 6.53, 28.49], [-1.45, 3.23, 38.26], [-3.39, 2.11, 36.78], [-3.39, 4.35, 35.33], [-1.48, 3.21, 32.55], [-3.38, 2.04, 31.23], [-1.41, 1.0, 29.71], [-1.4, 3.23, 28.41], [-7.27, 6.58, 38.26], [-9.21, 5.46, 36.78], [-9.21, 1.0, 35.33], [-7.22, 6.53, 32.6], [-9.16, 5.42, 31.35], [-7.26, 4.26, 29.74], [-7.32, 6.51, 28.53], [-5.33, 3.23, 38.26], [-7.27, 2.11, 36.78], [-7.27, 4.35, 35.33], [-5.31, 3.17, 32.53], [-7.26, 2.04, 31.27], [-5.33, 0.98, 29.7], [-5.34, 3.19, 28.37], [-9.21, 3.23, 38.26], [-11.14, 2.11, 36.78], [-11.15, 4.35, 35.33], [-9.16, 3.18, 32.63], [-11.14, 2.13, 31.33], [-9.25, 0.96, 29.81], [-9.27, 3.18, 28.53]], "largest_force_eV_per_A": 0.039}, "notes_on_the_results": {"warnings": ["HfO₂'s bare levels, and so the dipole, are those of its partly filled plane, and may be far from a real surface's. So may the line-up, where the crystals hardly bond."]}, "run_times": ["structure search with the learned potential PET-MAD and D3 (236 atoms): 742 s on 16 vCPUs (AMD EPYC).", "r²SCAN+rVV10 potentials and edges of a bulk crystal in our DFT code (12 atoms): 13 s on 16 vCPUs (AMD EPYC).", "HSE06 band edges of a bulk crystal in our DFT code (12 atoms): 9 s on 16 vCPUs (AMD EPYC).", "r²SCAN+rVV10 relaxation of a slab in our DFT code, 5 runs (56 to 236 atoms): 83 to 2,672 s each on 16 vCPUs (AMD EPYC).", "r²SCAN+rVV10 single point of a slab in our DFT code, 2 runs (236 atoms): 431 to 528 s each on 60 vCPUs (AMD EPYC, Intel Xeon).", "r²SCAN+rVV10 single point of a slab in our DFT code, 3 runs (56 to 180 atoms): 69 to 331 s each on 16 vCPUs (AMD EPYC)."]}